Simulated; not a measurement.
{"reaction": "ZrF4 + CH3CH(CH3)OH → Zr(CH3CH(CH3)O)F3 + HF", "what": "Protolysis in the gas: the CH3CH(CH3)O of CH3CH(CH3)OH takes the place of F on Zr, and that leaves with its H.", "abbreviations": {"CH3CH(CH3)O": "isopropoxide"}, "about": "One reaction of two uncharged molecules in the gas. The first is a precursor for atomic layer or chemical vapour deposition, a fragment of one or the product of its earlier exchanges, and the other a co-reactant, etchant, by-product or radical that it may meet. Such reactions run where doses overlap, and are only analogues of those on a surface. The reaction was listed by rule, so the same pair may react faster in another way, and its molecules may never have been made. Each is taken as a monomer, though some, such as BH3 and many of Al's, dimerise. Formulas show which atoms are joined, and no multiple bonds.", "method": {"program": "PySCF 2.15.1, in Gaussian basis sets with density fitting. Elements beyond Kr have scalar-relativistic core potentials, and lighter ones no relativity.", "search": "The learned potential OrbMol-v2 searched each molecule's shapes, conformers and spins. It sought the path from random guesses with the bonds half made, and by drawing the free molecules together, and followed each saddle down on both sides. Isomers of one complex are taken to interconvert freely.", "structures": "The lowest few forms of each molecule and the lowest path's saddles were relaxed in ωB97X-D3(BJ), in def2-TZVP with def2-SVP on C and H. So were that path's intermediates, and the reactants' complex and the deepest one where the potential binds them by over 34 kJ/mol, in one whole spin. That functional also gave the harmonic vibrations (by finite differences), the dipoles, the Mayer bond orders and the Hirshfeld charges, whose free atoms are spherical, spin-restricted Hartree–Fock ones.", "energies": "Single points on those structures in def2-TZVPD, with no counterpoise correction. ωB97M-V is the main method, and each molecule has the spin that is lowest in it. Open shells are unrestricted, and so is a singlet saddle, pair's complex or molecule with a partly filled d shell, where ωB97X-D3(BJ) finds that lower. Those states were tested for stability only in that functional, from which the others start. The d⁰ molecules of Cr, Ru and Os were tested too, unless a doubt says otherwise, but are taken as open shells only where all four functionals prefer that by 8 kJ/mol or more, since exact exchange favours it. Other singlet molecules are restricted and untested. r²SCAN has no exact exchange, and usually puts barriers too low. Spin–orbit coupling is left out, but for the levels of free O, OH and halogen atoms, which are from separate first-order PBE0 runs in our DFT code.", "CCSD(T)": "On restricted Hartree–Fock orbitals with a frozen core, in def2-TZVPP, plus MP2's change on going to def2-QZVPP. It isn't extrapolated to a complete basis. Transition metals' outer s and p shells, and the d shells of Ga to Br and In to I, are correlated in these valence bases with no counterpoise correction, which overbinds their saddles and complexes (by up to 26 kJ/mol, or 39%, in a few tests in MP2).", "thermal_terms": "Ideal gases at 1 bar, of rigid rotors with unscaled harmonic vibrations, each in one conformer. The entropy of modes under about 100 cm⁻¹ is damped by Grimme's formula. All the methods share these terms.", "rates": "Transition-state theory from the free reactants over each saddle, with Eckart's tunnelling. That is in series with their meeting, as hard spheres 5 Å across, and with the products' parting, by detailed balance with such a meeting (or for a single product, with its falling apart at kT/h). They're forward rates, in the limit of high pressure, with any complex in a steady state. An error of 10 kJ/mol changes one eightfold at 300 °C. The shared entropies' error can be tenfold too, and isn't in the spread."}, "known_errors": ["Against measurements on small molecules, ωB97M-V missed three of our five marks. Its reaction enthalpies are off by 7 kJ/mol on average (8%) in 27 cases with no transition metal, which passed, and by 20 (24%) in 14 with one, which missed. Its 16 rates of abstraction are off threefold on average, which passed. Its 12 other rates are off twentyfold, and their changes between like cases by 106%, which missed. The worst are its only two of transition metals: Ti(NMe2)4 with NH3 is ten million times too slow, for no known reason, and Fe(CO)4 with H2, which changes spin, 20,000 times too fast. Its 20 activation energies are off by 7 kJ/mol (42%), which missed. In that order CCSD(T), which lacks that Ti case, is off by 6%, 16%, elevenfold, eightfold and 21%. Four more cases have no calculated rate. Nearly all the rates are of silanes and germanes, and none is of Mo, W, Ru, Rh or Ir, nor of an exchange between centres, a silylation, an addition to an oxo or a transfer of O.", "In 47 random cases with a rate, most of them small, a separate search from other random starts gave one over ten times higher in 1 (2%), by 300,000 times, and over ten times lower in 2.", "DFT refines only the potential's lowest saddle for a stage, unless that fails. "], "molecules": {"ZrF4": {"spin": "singlet", "reacting_bonds": ["Zr–F 1.90 Å, order 0.92"], "charges_e": ["Zr +1.06"], "dipole_D": 0.01, "symmetry_number": 12}, "CH3CH(CH3)OH": {"spin": "singlet", "reacting_bonds": ["H–O 0.96 Å, order 0.98"], "dipole_D": 1.7, "symmetry_number": 1}, "Zr(CH3CH(CH3)O)F3": {"spin": "singlet", "reacting_bonds": ["Zr–O 1.89 Å, order 0.98"], "charges_e": ["Zr +0.97"], "dipole_D": 3.45, "symmetry_number": 1}, "HF": {"spin": "singlet", "reacting_bonds": ["H–F 0.93 Å, order 0.97"], "dipole_D": 1.9, "symmetry_number": 1}}, "reaction_enthalpy_at_298_K_kJ_mol": {"ωB97M-V": 26.5, "PW6B95-D3(BJ)": 22.8, "PBE0-D3(BJ)": 23.6, "r²SCAN-D4": 30.1, "CCSD(T)": 17.9, "range": "12.2 kJ/mol, 50% of their mean size", "signs": "agree"}, "of_which_zero_point_kJ_mol": -7.2, "reaction_entropy_at_298_K_J_mol_K": -9.9, "ωB97M-V_reaction_free_energy_at_1_bar_kJ_mol": {"100 °C": 31.1, "200 °C": 33.3, "300 °C": 35.6, "400 °C": 37.9}, "paths": [{"whole_spin": "singlet", "tries": 160, "path": "The lowest found. A lower one may exist.", "stages": [{"saddle_between": "the reactants' complex and the products' complex, by descents on the potential, whose saddle is like this one", "imaginary_mode_cm-1": "242i", "enthalpy_over_the_free_reactants_at_298_K_kJ_mol": {"ωB97M-V": -10.6, "PW6B95-D3(BJ)": -7.3, "PBE0-D3(BJ)": -11.3, "r²SCAN-D4": -15.6, "CCSD(T)": -16.5, "range": "9.2 kJ/mol, 75% of their mean size", "signs": "agree"}, "of_which_zero_point_kJ_mol": -3.5, "entropy_at_298_K_J_mol_K": -169.7, "parting": ["Zr–F 2.29 Å, order 0.35", "H–O 1.32 Å, order 0.31"], "forming": ["Zr–O 2.04 Å, order 0.66", "H–F 1.07 Å, order 0.61"], "charge_on_the_first_reactants_atoms_e": -0.09, "structure_Å": "Zr 0.00 0.00 0.00; F 1.06 0.64 1.45; F -0.84 -0.05 -2.13; F -1.77 0.13 0.69; F 0.64 -1.78 -0.22; C 1.02 3.64 -0.42; H 1.11 3.27 0.61; H 1.63 4.55 -0.51; H -0.03 3.91 -0.60; C 1.49 2.58 -1.41; H 1.37 2.96 -2.44; C 2.93 2.15 -1.18; H 3.22 1.37 -1.90; H 3.05 1.76 -0.16; H 3.61 3.01 -1.30; O 0.63 1.43 -1.31; H -0.18 0.80 -2.13"}], "lowest_complexes_found": [{"what": "the reactants' complex", "enthalpy_over_the_free_reactants_at_298_K_kJ_mol": {"ωB97M-V": -89.8, "PW6B95-D3(BJ)": -86.0, "PBE0-D3(BJ)": -82.6, "r²SCAN-D4": -86.9, "range": "7.2 kJ/mol, 8% of their mean size", "signs": "agree"}, "entropy_at_298_K_J_mol_K": -155.7, "parting": ["Zr–F 1.93 Å, order 0.83", "H–O 0.97 Å, order 0.94"], "forming": ["Zr–O 2.33 Å, order 0.26", "H–F 2.36 Å, order 0.00"], "charge_on_the_first_reactants_atoms_e": -0.26}]}], "rates": {"°C": [100, 200, 300, 400], "log10_rate_constant_cm3_per_molecule_and_s": {"ωB97M-V": [-14.1, -14.2, -14.4, -14.5], "PW6B95-D3(BJ)": [-14.4, -14.6, -14.7, -14.7], "PBE0-D3(BJ)": [-13.9, -14.1, -14.3, -14.4], "r²SCAN-D4": [-14.2, -13.8, -13.9, -14.1], "CCSD(T)": [-13.2, -13.6, -13.8, -14.0], "range": [1.2, 1.0, 0.9, 0.7]}, "ωB97M-V_log10_chance_per_collision": [-4.6, -4.8, -5.0, -5.1], "ωB97M-V_limited_at_300_°C_by": "a saddle", "ωB97M-V_tunnelling_factor_at_the_highest_saddle": [1.0, 1.0, 1.0, 1.0]}, "doubts": ["Some of these results are doubtful; see the notes after them."], "notes_on_the_results": {"doubts": ["Its highest saddle lies below the free reactants in electronic energy, where transition-state theory overstates the rate. No barrier was sought on the way into the complex before it."]}, "run_times": ["search over shapes, conformers and spins, with the learned potential OrbMol-v2, 4 runs (2 to 15 atoms): 12 to 44 s each on 4 vCPUs (AMD EPYC).", "ωB97X-D3(BJ) relaxations and vibrations, and single points in four functionals, in PySCF, 2 runs (5 to 15 atoms): 78 to 804 s each on 8 vCPUs (AMD EPYC).", "ωB97X-D3(BJ) relaxations and vibrations, and single points in four functionals, in PySCF, 2 runs (2 to 12 atoms): 10 to 201 s each on 4 vCPUs (AMD EPYC).", "search for a reaction's path, with the learned potential OrbMol-v2, 2 runs (17 atoms): 433 to 521 s each on 16 vCPUs (AMD EPYC).", "ωB97X-D3(BJ) saddle search and vibrations, and single points in four functionals, in PySCF (17 atoms): 1,436 s on 8 vCPUs (AMD EPYC).", "ωB97X-D3(BJ) relaxation of a complex, its vibrations, and single points in four functionals, in PySCF (17 atoms): 1,139 s on 8 vCPUs (AMD EPYC).", "CCSD(T) in a triple-zeta basis, and MP2 in that and a quadruple-zeta one, in PySCF, 2 runs (15 to 17 atoms): 2,007 to 4,374 s each on 32 vCPUs (AMD EPYC, Intel Xeon).", "CCSD(T) in a triple-zeta basis, and MP2 in that and a quadruple-zeta one, in PySCF, 2 runs (5 to 12 atoms): 151 to 253 s each on 8 vCPUs (AMD EPYC, Intel Xeon).", "CCSD(T) in a triple-zeta basis, and MP2 in that and a quadruple-zeta one, in PySCF (2 atoms): 4 s on 4 vCPUs (AMD EPYC)."]}